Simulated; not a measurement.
{"series": "The size of Bi on a site of In in crystals with a gap, at the charge 0", "what_changes": "the host", "about": "These values are gathered from the members' own records, and the series may have further members that aren't given here. A pair of members is compared in the methods that have both. The methods disagree on it if two put it in opposite orders, each by more than any stated margin, and it's otherwise too close to tell if one is within that margin. Signs are counted likewise. A percentage is null where the mean size is within the margin. Agreement between methods doesn't show that they're right.", "quantities": [{"quantity": "the relaxation volume, in Å³", "methods_and_checks": ["Plane-wave PAW DFT, from supercells' stresses, with each method on its own lattice. Against measurements, and as a share of their mean size, HSE06 missed the volumes of 12 dopants in Si, Ge, GaAs and diamond by 20% on average, the pressure shifts of 16 levels in Si, Ge, GaAs and InP by 19%, and the traceless dipoles of 6 defects in Si and diamond by 26%, with every clear sign right. Most of those levels' shifts are largely the band's own. No other host was checked, and so no oxide or nitride."], "members": [{"member": "bixbyite In2O3", "HSE06": 9.5, "DD-r²SCAN": 9.4, "r²SCAN": 9.5}, {"member": "zinc-blende InP", "HSE06": 15.2, "DD-r²SCAN": 15.2, "r²SCAN": 15.4}], "agreement": {"margin": 0.7, "all methods": {"on_each_member's_sign": {"agree": 2, "disagree": 0}, "on_each_pair's_order": {"agree": 1, "disagree": 0}}, "DD-r²SCAN against HSE06": {"on_each_member's_sign": {"agree": 2, "disagree": 0}, "on_each_pair's_order": {"agree": 1, "disagree": 0}, "mean_difference": -0.05, "mean_absolute_difference_as_percent_of_the_mean_size": 0.4, "mean_absolute_difference_in_changes_between_members_as_percent_of_their_mean_size": 1.8}, "r²SCAN against HSE06": {"on_each_member's_sign": {"agree": 2, "disagree": 0}, "on_each_pair's_order": {"agree": 1, "disagree": 0}, "mean_difference": 0.1, "mean_absolute_difference_as_percent_of_the_mean_size": 0.8, "mean_absolute_difference_in_changes_between_members_as_percent_of_their_mean_size": 3.5}}}]}